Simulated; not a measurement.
{"series": "Selective deposition: each precursor on a layer of pyridine on bare C54-TiSi₂(001)", "what_changes": "the precursor", "about": "These values are gathered from the members' own records, and the series may have further members that aren't given here. A pair of members is compared in the methods that have both. The methods disagree on it if two put it in opposite orders, each by more than any stated margin, and it's otherwise too close to tell if one is within that margin. Signs are counted likewise. A percentage is null where the mean size is within the margin. Agreement between methods doesn't show that they're right.", "quantities": [{"quantity": "the whole precursor's adsorption energy on the full layer, in eV", "methods_and_checks": ["Plane-wave PAW DFT on slabs in the DFT code. Learned potentials proposed the structures, r²SCAN+rVV10 converged them, and any other method is a single point on those. Energies have no zero-point terms. Each member has the fastest of its searched reactions, by transition-state theory at 250 °C and 10 Pa, so the sort can change along the series. A product can fall back until its by-product leaves, or until a further step uses it up, which is assumed to take a second. An H atom that splits off an arriving molecule on a metal is assumed not to return. The layer is one packing in a small periodic cell, on an ideal slab, and a missing molecule repeats in every cell. A real layer has a range of gaps, and boundaries and dirt, and can spread aside to make room. A co-reactant can also change it, as by hydrolysing a silane's remaining ligands. So these numbers don't say whether a real film grows. No barrier in a layer has been checked against a measurement. Forty cases on layers were searched again, from another seed and with twice the effort. In r²SCAN+rVV10, 76 bound states moved by 0.06 eV on average (5% of the binding), and three were lower by 0.2 to 0.9 eV. 126 reactions' tops moved by 0.15 eV (13% of their mean distance from the gas's level): 12 were lower by 0.2 to 1.3 eV, and 14 higher by 0.2 to 1.0. So the fastest rate at 250 °C moved over a hundredfold on 17 of 75 faces. Both searches share their potentials and their rules for sites, and can miss the same path. These are calculated steps on ideal slabs, and no forecast of whether or where a film grows, even where the methods agree. A rule that we built on such steps called 22 of 50 published cases of selective deposition rightly (44%), where always saying “no selectivity” gets 25."], "members": [{"member": "Hf(NMe₂)₄ [tetrakis(dimethylamido)hafnium]", "r²SCAN+rVV10": -0.74, "rev-vdW-DF2": -0.6, "optB88-vdW": -0.93}, {"member": "HfCl₄ [hafnium tetrachloride]", "r²SCAN+rVV10": -0.64, "rev-vdW-DF2": -0.53, "optB88-vdW": -0.74}, {"member": "MoCl₅ [molybdenum pentachloride]", "r²SCAN+rVV10": -2.89, "rev-vdW-DF2": -2.24, "optB88-vdW": -2.57}, {"member": "MoO₂Cl₂ [dichlorodioxomolybdenum]", "note": "It binds more strongly beyond a barrier to its entry. It's held by a transfer of charge, with no bond, and so this depends on its coverage.", "r²SCAN+rVV10": -1.35, "rev-vdW-DF2": -1.08, "optB88-vdW": -1.35}, {"member": "Ru(tmm)(CO)₃ [tricarbonyl(trimethylenemethane)ruthenium]", "r²SCAN+rVV10": -0.69, "rev-vdW-DF2": -0.58, "optB88-vdW": -0.82}], "agreement": {"margin": 0.1, "all methods": {"on_each_member's_sign": {"agree": 5, "disagree": 0}, "on_each_pair's_order": {"agree": 7, "disagree": 0, "too_close_to_tell": 3}}, "rev-vdW-DF2 against r²SCAN+rVV10": {"on_each_member's_sign": {"agree": 5, "disagree": 0}, "on_each_pair's_order": {"agree": 7, "disagree": 0, "too_close_to_tell": 3}, "mean_difference": 0.256, "mean_absolute_difference_as_percent_of_the_mean_size": 20.3, "mean_absolute_difference_in_changes_between_members_as_percent_of_their_mean_size": 24.0}, "optB88-vdW against r²SCAN+rVV10": {"on_each_member's_sign": {"agree": 5, "disagree": 0}, "on_each_pair's_order": {"agree": 7, "disagree": 0, "too_close_to_tell": 3}, "mean_difference": -0.02, "mean_absolute_difference_as_percent_of_the_mean_size": 11.7, "mean_absolute_difference_in_changes_between_members_as_percent_of_their_mean_size": 22.3}}}, {"quantity": "the energy of the fastest reaction's top on the full layer, from the reactants, in eV", "methods_and_checks": ["Plane-wave PAW DFT on slabs in the DFT code. Learned potentials proposed the structures, r²SCAN+rVV10 converged them, and any other method is a single point on those. Energies have no zero-point terms. Each member has the fastest of its searched reactions, by transition-state theory at 250 °C and 10 Pa, so the sort can change along the series. A product can fall back until its by-product leaves, or until a further step uses it up, which is assumed to take a second. An H atom that splits off an arriving molecule on a metal is assumed not to return. The layer is one packing in a small periodic cell, on an ideal slab, and a missing molecule repeats in every cell. A real layer has a range of gaps, and boundaries and dirt, and can spread aside to make room. A co-reactant can also change it, as by hydrolysing a silane's remaining ligands. So these numbers don't say whether a real film grows. No barrier in a layer has been checked against a measurement. Forty cases on layers were searched again, from another seed and with twice the effort. In r²SCAN+rVV10, 76 bound states moved by 0.06 eV on average (5% of the binding), and three were lower by 0.2 to 0.9 eV. 126 reactions' tops moved by 0.15 eV (13% of their mean distance from the gas's level): 12 were lower by 0.2 to 1.3 eV, and 14 higher by 0.2 to 1.0. So the fastest rate at 250 °C moved over a hundredfold on 17 of 75 faces. Both searches share their potentials and their rules for sites, and can miss the same path. These are calculated steps on ideal slabs, and no forecast of whether or where a film grows, even where the methods agree. A rule that we built on such steps called 22 of 50 published cases of selective deposition rightly (44%), where always saying “no selectivity” gets 25."], "members": [{"member": "Hf(NMe₂)₄ [tetrakis(dimethylamido)hafnium]", "note": "Hf(NMe₂)₄ → C₈H₂₃HfN₄* + H*, by C–H scission. Somewhere on its path other bonds changed too, or an inhibitor was pushed up.", "r²SCAN+rVV10": 1.79, "rev-vdW-DF2": 1.76, "optB88-vdW": 1.47}, {"member": "HfCl₄ [hafnium tetrachloride]", "note": "The products of scission of its Hf–Cl bond didn't keep their bonds as DFT relaxed them. The products of an attack at the N that anchors the inhibitor, with a ligand going to the face's Si didn't keep their bonds as DFT relaxed them."}, {"member": "MoCl₅ [molybdenum pentachloride]", "note": "The products of scission of its Mo–Cl bond didn't keep their bonds as DFT relaxed them. The products of an attack at the N that anchors the inhibitor, with a ligand going to the face's Ti didn't keep their bonds as DFT relaxed them."}, {"member": "MoO₂Cl₂ [dichlorodioxomolybdenum]", "note": "MoO₂Cl₂ → MoO₂Cl₂*, between the inhibitors. Its top is a constrained structure, and no saddle.", "r²SCAN+rVV10": -1.14, "rev-vdW-DF2": -0.84, "optB88-vdW": -1.07}, {"member": "Ru(tmm)(CO)₃ [tricarbonyl(trimethylenemethane)ruthenium]", "note": "Ru(tmm)(CO)₃ → Ru(tmm)(CO)₂* + CO*. Its top is a constrained structure, and no saddle. Somewhere on its path other bonds changed too, or an inhibitor was pushed up.", "r²SCAN+rVV10": 1.75, "rev-vdW-DF2": 1.92, "optB88-vdW": 1.74}], "agreement": {"margin": 0.1, "all methods": {"on_each_member's_sign": {"agree": 3, "disagree": 0}, "on_each_pair's_order": {"agree": 2, "disagree": 0, "too_close_to_tell": 1}}, "rev-vdW-DF2 against r²SCAN+rVV10": {"on_each_member's_sign": {"agree": 3, "disagree": 0}, "on_each_pair's_order": {"agree": 2, "disagree": 0, "too_close_to_tell": 1}, "mean_difference": 0.147, "mean_absolute_difference_as_percent_of_the_mean_size": 10.7, "mean_absolute_difference_in_changes_between_members_as_percent_of_their_mean_size": 11.3}, "optB88-vdW against r²SCAN+rVV10": {"on_each_member's_sign": {"agree": 3, "disagree": 0}, "on_each_pair's_order": {"agree": 2, "disagree": 0, "too_close_to_tell": 1}, "mean_difference": -0.0867, "mean_absolute_difference_as_percent_of_the_mean_size": 8.5, "mean_absolute_difference_in_changes_between_members_as_percent_of_their_mean_size": 13.3}}}, {"quantity": "the whole precursor's adsorption energy on the layer with one molecule missing, in eV", "methods_and_checks": ["Plane-wave PAW DFT on slabs in the DFT code. Learned potentials proposed the structures, r²SCAN+rVV10 converged them, and any other method is a single point on those. Energies have no zero-point terms. Each member has the fastest of its searched reactions, by transition-state theory at 250 °C and 10 Pa, so the sort can change along the series. A product can fall back until its by-product leaves, or until a further step uses it up, which is assumed to take a second. An H atom that splits off an arriving molecule on a metal is assumed not to return. The layer is one packing in a small periodic cell, on an ideal slab, and a missing molecule repeats in every cell. A real layer has a range of gaps, and boundaries and dirt, and can spread aside to make room. A co-reactant can also change it, as by hydrolysing a silane's remaining ligands. So these numbers don't say whether a real film grows. No barrier in a layer has been checked against a measurement. Forty cases on layers were searched again, from another seed and with twice the effort. In r²SCAN+rVV10, 76 bound states moved by 0.06 eV on average (5% of the binding), and three were lower by 0.2 to 0.9 eV. 126 reactions' tops moved by 0.15 eV (13% of their mean distance from the gas's level): 12 were lower by 0.2 to 1.3 eV, and 14 higher by 0.2 to 1.0. So the fastest rate at 250 °C moved over a hundredfold on 17 of 75 faces. Both searches share their potentials and their rules for sites, and can miss the same path. These are calculated steps on ideal slabs, and no forecast of whether or where a film grows, even where the methods agree. A rule that we built on such steps called 22 of 50 published cases of selective deposition rightly (44%), where always saying “no selectivity” gets 25."], "members": [{"member": "Hf(NMe₂)₄ [tetrakis(dimethylamido)hafnium]", "r²SCAN+rVV10": -0.95, "rev-vdW-DF2": -0.83, "optB88-vdW": -1.17}, {"member": "HfCl₄ [hafnium tetrachloride]", "r²SCAN+rVV10": -2.08, "rev-vdW-DF2": -2.0, "optB88-vdW": -2.07}, {"member": "MoCl₅ [molybdenum pentachloride]", "r²SCAN+rVV10": -4.21, "rev-vdW-DF2": -4.05, "optB88-vdW": -4.12}, {"member": "MoO₂Cl₂ [dichlorodioxomolybdenum]", "r²SCAN+rVV10": -1.79, "rev-vdW-DF2": -1.55, "optB88-vdW": -1.8}, {"member": "Ru(tmm)(CO)₃ [tricarbonyl(trimethylenemethane)ruthenium]", "r²SCAN+rVV10": -0.66, "rev-vdW-DF2": -0.57, "optB88-vdW": -0.83}], "agreement": {"margin": 0.1, "all methods": {"on_each_member's_sign": {"agree": 5, "disagree": 0}, "on_each_pair's_order": {"agree": 10, "disagree": 0}}, "rev-vdW-DF2 against r²SCAN+rVV10": {"on_each_member's_sign": {"agree": 5, "disagree": 0}, "on_each_pair's_order": {"agree": 10, "disagree": 0}, "mean_difference": 0.138, "mean_absolute_difference_as_percent_of_the_mean_size": 7.1, "mean_absolute_difference_in_changes_between_members_as_percent_of_their_mean_size": 4.7}, "optB88-vdW against r²SCAN+rVV10": {"on_each_member's_sign": {"agree": 5, "disagree": 0}, "on_each_pair's_order": {"agree": 10, "disagree": 0}, "mean_difference": -0.06, "mean_absolute_difference_as_percent_of_the_mean_size": 5.2, "mean_absolute_difference_in_changes_between_members_as_percent_of_their_mean_size": 9.7}}}, {"quantity": "the energy of the fastest reaction's top on the layer with one molecule missing, from the reactants, in eV", "methods_and_checks": ["Plane-wave PAW DFT on slabs in the DFT code. Learned potentials proposed the structures, r²SCAN+rVV10 converged them, and any other method is a single point on those. Energies have no zero-point terms. Each member has the fastest of its searched reactions, by transition-state theory at 250 °C and 10 Pa, so the sort can change along the series. A product can fall back until its by-product leaves, or until a further step uses it up, which is assumed to take a second. An H atom that splits off an arriving molecule on a metal is assumed not to return. The layer is one packing in a small periodic cell, on an ideal slab, and a missing molecule repeats in every cell. A real layer has a range of gaps, and boundaries and dirt, and can spread aside to make room. A co-reactant can also change it, as by hydrolysing a silane's remaining ligands. So these numbers don't say whether a real film grows. No barrier in a layer has been checked against a measurement. Forty cases on layers were searched again, from another seed and with twice the effort. In r²SCAN+rVV10, 76 bound states moved by 0.06 eV on average (5% of the binding), and three were lower by 0.2 to 0.9 eV. 126 reactions' tops moved by 0.15 eV (13% of their mean distance from the gas's level): 12 were lower by 0.2 to 1.3 eV, and 14 higher by 0.2 to 1.0. So the fastest rate at 250 °C moved over a hundredfold on 17 of 75 faces. Both searches share their potentials and their rules for sites, and can miss the same path. These are calculated steps on ideal slabs, and no forecast of whether or where a film grows, even where the methods agree. A rule that we built on such steps called 22 of 50 published cases of selective deposition rightly (44%), where always saying “no selectivity” gets 25."], "members": [{"member": "Hf(NMe₂)₄ [tetrakis(dimethylamido)hafnium]", "note": "Hf(NMe₂)₄ → C₈H₂₃HfN₄* + H*, by C–H scission. Its top is a constrained structure, and no saddle. The single point of the reaction's top lies 0.12 eV below the run that made its structure, so the two are probably in different electronic states.", "rev-vdW-DF2": 1.0, "optB88-vdW": 0.66}, {"member": "HfCl₄ [hafnium tetrachloride]", "note": "HfCl₄ → HfCl₃* + Cl*.", "r²SCAN+rVV10": -0.41, "rev-vdW-DF2": -0.33, "optB88-vdW": -0.46}, {"member": "MoCl₅ [molybdenum pentachloride]", "note": "MoCl₅ → MoCl₄* + Cl*. Somewhere on its path inhibitors have moved across the face, with no barrier calculated for that. Somewhere on its path other bonds changed too, or an inhibitor was pushed up.", "r²SCAN+rVV10": -3.98, "rev-vdW-DF2": -3.77, "optB88-vdW": -3.87}, {"member": "MoO₂Cl₂ [dichlorodioxomolybdenum]", "note": "MoO₂Cl₂ → MoO₂Cl* + Cl*. No top was located. Somewhere on its path other bonds changed too, or an inhibitor was pushed up."}, {"member": "Ru(tmm)(CO)₃ [tricarbonyl(trimethylenemethane)ruthenium]", "note": "Ru(tmm)(CO)₃ → Ru(CO)₃* + tmm*. Its top is a constrained structure, and no saddle. Somewhere on its path inhibitors have moved across the face, with no barrier calculated for that. Somewhere on its path other bonds changed too, or an inhibitor was pushed up.", "r²SCAN+rVV10": 1.31, "rev-vdW-DF2": 1.09, "optB88-vdW": 1.03}]}]}